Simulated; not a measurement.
{"property": "cleavage with guests", "host": "TiN", "host_structure": "rock-salt", "plane": "(1 0 0)", "guest": "Sc on Ti sites", "coverage": "2.79 per nm², which is 1 in 4 of the plane's own cells", "series": ["The cleavage of rock-salt TiN on (1 0 0), with guests on Ti sites, 1 in 4 cells", "The cleavage of rock-salt TiN on (1 0 0), with Sc on Ti sites"], "definition": "The guests lie in an ordered sheet at the cut. The work of separation is the energy to part the crystal at a cut, per unit area, and so is the sum of the two new faces' energies. The rigid one moves the two sides apart with no atom relaxed, and the traction is its slope with the opening. The relaxed work's change for each guest is the guest's energy on the new face less that in the crystal, which is the segregation energy in Rice and Wang's theory of embrittlement. A negative one weakens the crystal. The number of guests is fixed, as in a fast fracture, and every cell is neutral. The relaxed work takes them from their lowest form in the crystal to their lowest on a face, and the rigid one parts the crystal as it has relaxed around them. The rigid values are those of one cut. The cut one layer further along, or one that leaves the guests on the other half, can be weaker. Other defects of the same atoms in the crystal, such as an interstitial guest beside a vacancy, weren't searched, and may be lower. The z axis is the plane's normal, so a slab's upper face is (1 0 0).", "method": "r²SCAN in VASP 6.6.1 (a patched build), on 48 sites that are 12.7 Å thick, in a cell of 5.98 × 5.98 Å, with about 12.5 Å of vacuum once they're apart. The learned potential PET-MAD ranked the plane's cuts, of which r²SCAN's lowest was taken, and searched the clean faces for a reconstruction in this cell. It then relaxed the guest from the faces' outermost Ti sites, and from each sort of Ti site in the crystal, in 22 relaxations. r²SCAN relaxed the lowest forms, and every value and structure here is DFT's. In the crystal the plane's lattice and the cell's lean were held, and its height relaxed on the coarser mesh, so the traction at no opening isn't quite zero. Moments were tried with the guest in the crystal and on a face. In the guest's relaxations, the host's own atoms were given moments only on a face whose clean form has some. Proposed forms in which a layer peels off were left out, since in a metastable crystal they begin another phase. So were clean faces on which the search's heat or hard shakes had put an atom on another element's site, or sunk one metal below another, which takes diffusion. The slab's middle, with 16 of its atoms, was held as in the crystal. The rest was relaxed on 16 k-points, and the energy is on 49 k-points, with Methfessel–Paxton smearing of 0.2 eV and, where its faces differ, a dipole correction. A relaxation had that only if the slab has a gap and its two vacuum levels differ by over 1 eV. The closed cell has the same points in the plane, and its cut was opened by lengthening its third vector, with fewer points along that as it opens, which can move the curve's tail by up to 3% of the work. All values are from plane waves to 600 eV and the PAW datasets Ti_sv_GW, N_GW_new and Sc_sv_GW. Stresses were corrected for the basis's Pulay stress. Moments, parallel on each face, were tried on any d elements among the atoms that lose bonds, and then also on any C or N that loses about three or more. A magnetic state is given if it's over 4 meV lower, so where moments are just setting in, a traction can be too high by a few per cent of the peak. PBEsol, RPBE and r²SCAN+rVV10 repeated the key energies, and the traction at r²SCAN's peak, as single points on its structures, strained to their own lattices, but for r²SCAN+rVV10, which is on r²SCAN's. The other functionals had the starting moments of r²SCAN's magnetic states, and tried no others. Bader's charges are from critic2. Neighbours are listed out to 2.58 Å, or to 1.22 times the nearest one's distance if that is more, and gaps are those on the k-mesh. There is no spin–orbit coupling, zero-point motion or temperature.", "known_errors": "Values of this sort haven't been checked against measurements. In a few tests, a finer k-mesh, a thicker slab or single points in a second code, our DFT code, moved a guest's change in the relaxed work by about 0.01 eV, or under 1% of its cell's work. A harder search of 9 random cases moved none by over 0.01 eV. Those forms are included, but a face, or a guest on a site, may have a lower one too. The changes in the rigid work and the traction depend far more on the guest's form, and on how it lies to the cut: with N in AlN, two equally low forms give the first as 0.0 and −1.0 eV. ", "change_in_the_relaxed_work_eV_per_guest": {"r2SCAN": -0.37, "PBEsol": -0.35, "RPBE": -0.31, "r2SCAN+rVV10": -0.4}, "agreement_on_that_change": "The methods agree on the sign. They span 0.09 eV, or 25% of their mean size.", "change_in_the_relaxed_work_percent": {"r2SCAN": -5.6, "PBEsol": -5.3, "RPBE": -6.7, "r2SCAN+rVV10": -4.9}, "change_in_the_rigid_work_eV_per_guest": {"r2SCAN": -0.41, "PBEsol": -0.41, "RPBE": -0.38, "r2SCAN+rVV10": -0.43}, "change_in_the_peak_traction_percent": {"r2SCAN": -6.0, "PBEsol": -6.0, "RPBE": -7.1, "r2SCAN+rVV10": -5.7}, "agreement_on_the_traction's_change": "The methods agree on the sign. They span 1.4 percentage points, or 23% of their mean size.", "relaxed_work_of_separation_J_per_m2": {"with_guests": {"r2SCAN": 2.79, "PBEsol": 2.82, "RPBE": 1.908, "r2SCAN+rVV10": 3.4}, "clean": {"r2SCAN": 2.96, "PBEsol": 2.98, "RPBE": 2.04, "r2SCAN+rVV10": 3.58}}, "peak_traction_GPa": {"with_guests": {"r2SCAN": 30.1, "PBEsol": 31.5, "RPBE": 25.0, "r2SCAN+rVV10": 32.0}, "clean": {"r2SCAN": 32.0, "PBEsol": 33.5, "RPBE": 26.9, "r2SCAN+rVV10": 34.0}}, "cut": {"bonds_broken_in_the_cell": "8 Ti–N of 2.12 Å", "outermost_atoms": "4 Ti + 4 N on both faces", "gap_between_its_atomic_planes_ang": 2.12}, "perfect_crystal_r2SCAN": {"space_group": "Fm-3m (225)", "conventional_cell_to_which_the_indices_refer": {"a_ang": 4.231}, "atoms": [{"element": "Ti", "neighbours_ang": "6 N at 2.116", "bader_charge_e": 1.83}, {"element": "N", "neighbours_ang": "6 Ti at 2.116", "bader_charge_e": -1.83}]}, "guest_in_the_crystal_r2SCAN": {"distance_from_the_cut's_middle_ang": 1.07, "neighbours_ang": "4 N at 2.149, 2 N at 2.174", "bader_charge_e": 1.77, "expansion_along_the_normal_on_the_coarser_mesh_ang": 0.08, "that_on_the_finer_mesh_estimated_from_its_remaining_stress_ang": 0.04, "starts_on_the_coarser_mesh": [{"start": "one of the search's", "ended": "as the one given"}], "structure": {"cell_ang": [[5.984, 0.0, 0.0], [0.0, 5.984, 0.0], [0.0, 0.0, 12.773]], "atoms_ang": ["Ti 2.981 2.981 1.085", "N -1.496 1.496 1.069", "Ti 4.488 4.488 3.208", "N 0.000 2.992 3.201", "Ti 5.982 5.982 5.322", "N 1.496 4.488 5.322", "Ti 7.480 7.480 7.462", "N 2.992 5.984 7.443", "Ti 8.966 8.966 9.560", "N 4.488 7.480 9.576", "N 6.008 8.952 11.709", "Ti 2.981 5.995 1.085", "N -1.496 4.488 1.110", "Ti 4.488 7.480 3.198", "N 0.000 5.984 3.201", "Ti 5.982 8.978 5.322", "N 1.496 7.480 5.322", "Ti 7.480 10.472 7.446", "N 2.992 8.976 7.443", "Ti 8.966 11.979 9.560", "N 4.488 10.472 9.535", "Ti 10.472 13.464 11.709", "N 6.008 11.992 11.709", "Ti 5.995 2.981 1.085", "N 1.496 1.496 1.061", "Ti 7.480 4.488 3.198", "N 2.992 2.992 3.201", "Ti 8.978 5.982 5.322", "N 4.488 4.488 5.322", "Ti 10.472 7.480 7.446", "N 5.984 5.984 7.443", "Ti 11.979 8.966 9.560", "N 7.480 7.480 9.584", "Ti 13.464 10.472 11.709", "N 8.952 8.952 11.709", "Ti 5.995 5.995 1.085", "N 1.496 4.488 1.069", "Ti 7.480 7.480 3.183", "N 2.992 5.984 3.201", "Ti 8.978 8.978 5.322", "N 4.488 7.480 5.322", "Ti 10.472 10.472 7.436", "N 5.984 8.976 7.443", "Ti 11.979 11.979 9.560", "N 7.480 10.472 9.576", "Ti 13.464 13.464 11.709", "N 8.952 11.992 11.709", "Sc 10.472 10.472 11.709"]}}, "guest_on_a_face_r2SCAN": {"face": "upper", "height_over_the_host's_outermost_atom_ang": 0.03, "neighbours_ang": "5 N at 2.164", "bader_charge_e": 1.82, "work_function_eV": {"upper_face": 2.46, "lower_face": 2.76}, "starts_on_the_coarser_mesh": [{"start": "one of the search's", "ended": "as the one given"}], "structure": {"cell_ang": [[5.984, 0.0, 0.0], [0.0, 5.984, 0.0], [0.0, 0.0, 23.1]], "atoms_ang": ["Ti 2.992 2.990 6.374", "N -1.495 1.495 6.197", "Ti 4.489 4.487 8.388", "N 0.001 2.991 8.360", "Ti 5.985 5.983 10.481", "N 1.497 4.487 10.481", "Ti 7.481 7.479 12.597", "N 2.993 5.983 12.597", "Ti 8.984 8.983 14.686", "N 4.489 7.479 14.718", "N 6.019 8.942 16.877", "Ti 2.992 5.984 6.374", "N -1.495 4.487 6.211", "Ti 4.489 7.479 8.379", "N 0.001 5.983 8.360", "Ti 5.985 8.975 10.481", "N 1.497 7.479 10.481", "Ti 7.481 10.471 12.597", "N 2.993 8.975 12.597", "Ti 8.984 11.960 14.686", "N 4.489 10.471 14.740", "Ti 10.473 13.464 16.696", "N 6.019 12.001 16.877", "Ti 5.986 2.990 6.374", "N 1.497 1.495 6.209", "Ti 7.481 4.487 8.379", "N 2.993 2.991 8.360", "Ti 8.977 5.983 10.481", "N 4.489 4.487 10.481", "Ti 10.473 7.479 12.597", "N 5.985 5.983 12.597", "Ti 11.961 8.983 14.686", "N 7.481 7.479 14.724", "Ti 13.465 10.471 16.696", "N 8.943 8.942 16.877", "Ti 5.986 5.984 6.374", "N 1.497 4.487 6.197", "Ti 7.481 7.479 8.386", "N 2.993 5.983 8.360", "Ti 8.977 8.975 10.481", "N 4.489 7.479 10.481", "Ti 10.473 10.471 12.597", "N 5.985 8.975 12.597", "Ti 11.961 11.960 14.686", "N 7.481 10.471 14.718", "Ti 13.465 13.464 16.694", "N 8.943 12.001 16.877", "Sc 10.473 10.471 16.907"]}}, "clean_slab_r2SCAN": {"work_function_eV": 2.76, "largest_move_from_the_crystal's_sites_ang": 0.13}, "rigid_opening_with_guests_r2SCAN": {"columns": ["opening_ang", "energy_J_per_m2", "traction_GPa"], "rows": ["0 | 0.0 | 1.06", "0.25 | 0.449 | 27.7", "0.39 | 0.861 | 30.1", "0.45 | 1.042 | 29.9", "0.65 | 1.607 | 25.8", "0.9 | 2.176 | 18.7", "1.4 | 2.821 | 7.85", "2.2 | 3.177 | 2.36", "apart | 3.459 | –"]}, "rigid_opening_clean_r2SCAN": {"columns": ["opening_ang", "energy_J_per_m2", "traction_GPa"], "rows": ["0 | 0.0 | -0.44", "0.25 | 0.461 | 29.4", "0.38 | 0.867 | 32.0", "0.45 | 1.091 | 31.7", "0.65 | 1.693 | 27.5", "0.9 | 2.293 | 19.7", "1.4 | 2.967 | 8.1", "2.2 | 3.341 | 2.48", "apart | 3.642 | –"]}, "run_times": ["r²SCAN relaxation of the crystal, in VASP (2 atoms): 165 s on 16 vCPUs (AMD EPYC).", "a search of cuts and their faces on the learned potential PET-MAD (12 atoms): 107 s on 16 vCPUs (AMD EPYC).", "r²SCAN relaxation of a slab, in VASP (12 atoms): 545 s on 16 vCPUs (AMD EPYC).", "r²SCAN trial of moments, in VASP (12 atoms): 229 s on 16 vCPUs (AMD EPYC).", "r²SCAN relaxation of a slab, from a shake, in VASP (12 atoms): 554 s on 16 vCPUs (AMD EPYC).", "a search of faces in a wider cell on the learned potential PET-MAD (48 atoms): 321 s on 16 vCPUs (Intel Xeon).", "r²SCAN relaxation of a slab, in VASP, 2 runs (48 atoms): 872 to 1,684 s each on 32 vCPUs (AMD EPYC, Intel Xeon).", "r²SCAN trial of moments, in VASP, 3 runs (48 atoms): 1,797 to 2,913 s each on 32 vCPUs (AMD EPYC, Intel Xeon).", "r²SCAN relaxation of a slab, from a shake, in VASP (48 atoms): 5,704 s on 32 vCPUs (AMD EPYC).", "a search of a guest's sites on the learned potential PET-MAD (48 atoms): 74 s on 16 vCPUs (AMD EPYC).", "r²SCAN single point of the closed cell, in VASP, 3 runs (48 atoms): 550 to 1,083 s each on 32 vCPUs (AMD EPYC, Intel Xeon).", "r²SCAN single point of a slab, in VASP, 4 runs (48 atoms): 1,246 to 4,826 s each on 32 vCPUs (AMD EPYC, Intel Xeon).", "r²SCAN single point of a partly opened cut, in VASP, 14 runs (48 atoms): 798 to 1,802 s each on 32 vCPUs (AMD EPYC, Intel Xeon).", "PBEsol relaxation of the crystal, in VASP (2 atoms): 27 s on 16 vCPUs (AMD EPYC).", "PBEsol single point of the closed cell, in VASP, 2 runs (48 atoms): 704 to 846 s each on 32 vCPUs (AMD EPYC).", "PBEsol single point of a slab, in VASP, 4 runs (48 atoms): 640 to 790 s each on 32 vCPUs (AMD EPYC).", "PBEsol single point of a partly opened cut, in VASP, 2 runs (48 atoms): 617 to 1,481 s each on 32 vCPUs (AMD EPYC, Intel Xeon).", "RPBE relaxation of the crystal, in VASP (2 atoms): 20 s on 16 vCPUs (AMD EPYC).", "RPBE single point of the closed cell, in VASP, 2 runs (48 atoms): 833 to 852 s each on 32 vCPUs (AMD EPYC).", "RPBE single point of a slab, in VASP, 4 runs (48 atoms): 847 to 980 s each on 32 vCPUs (AMD EPYC).", "RPBE single point of a partly opened cut, in VASP, 2 runs (48 atoms): 971 to 990 s each on 32 vCPUs (AMD EPYC).", "r²SCAN+rVV10 single point of the closed cell, in VASP, 2 runs (48 atoms): 748 to 923 s each on 32 vCPUs (AMD EPYC).", "r²SCAN+rVV10 single point of a slab, in VASP, 4 runs (48 atoms): 1,050 to 2,265 s each on 32 vCPUs (AMD EPYC).", "r²SCAN+rVV10 single point of a partly opened cut, in VASP, 2 runs (48 atoms): 1,020 to 1,867 s each on 32 vCPUs (AMD EPYC).", "r²SCAN relaxation of the crystal with its guest, in VASP (48 atoms): 1,676 s on 32 vCPUs (Intel Xeon)."]}